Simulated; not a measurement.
{"series": "Adsorption of the fluoromethanes on hydroxylated rutile SnO₂(110), with 4.7 terminal OH and 4.7 bridging OH per nm²", "what_changes": "the number of F", "about": "These values are gathered from the members' own records, and the series may have further members that aren't given here. A pair of members is compared in the methods that have both. The methods disagree on it if two put it in opposite orders, each by more than any stated margin, and it's otherwise too close to tell if one is within that margin. Signs are counted likewise. A percentage is null where the mean size is within the margin. Agreement between methods doesn't show that they're right.", "quantities": [{"quantity": "adsorption energy, in eV", "methods_and_checks": ["Plane-wave PAW DFT, with one adsorbate in a periodic slab's cell. A learned potential proposed the poses, r²SCAN+rVV10 relaxed the best, and the other functionals took its lowest structure, which they relaxed again on metals and left as it was elsewhere, so another form may be lower in them. Each value is for the lowest structure found in which the adsorbate stays whole, counted from the clean slab and the free adsorbate, and is negative for binding. A member that reacted in every start, or in effect in its lowest structure, is missing. Reactions weren't searched for and no barrier was calculated, so a member with no remark on a lower product may be only metastable too. Members can also differ in their cell, as each one's coverage shows, and unlike surfaces in their slab's thickness and in how fully they're ended."], "members": [{"member": "CH4", "note": "0.8 per nm²; no bond to the surface; its class is unchecked against measurements", "r²SCAN+rVV10": -0.17, "rev-vdW-DF2": -0.14, "RPBE-D3": -0.16, "HSE06-D3": -0.18, "ωB97M-V": -0.17}, {"member": "CHF3", "note": "0.8 per nm²; hydrogen-bonded; its class is unchecked against measurements", "r²SCAN+rVV10": -0.33, "rev-vdW-DF2": -0.26, "RPBE-D3": -0.24, "HSE06-D3": -0.29, "ωB97M-V": -0.33}, {"member": "CF4", "note": "0.8 per nm²; no bond to the surface; its class is unchecked against measurements", "r²SCAN+rVV10": -0.27, "rev-vdW-DF2": -0.18, "RPBE-D3": -0.14, "HSE06-D3": -0.18, "ωB97M-V": -0.25}], "agreement": {"margin": 0.05, "all methods": {"on_each_member's_sign": {"agree": 3, "disagree": 0}, "on_each_pair's_order": {"agree": 2, "disagree": 0, "too_close_to_tell": 1}}, "rev-vdW-DF2 against r²SCAN+rVV10": {"on_each_member's_sign": {"agree": 3, "disagree": 0}, "on_each_pair's_order": {"agree": 2, "disagree": 0, "too_close_to_tell": 1}, "mean_difference": 0.0633, "mean_absolute_difference_as_percent_of_the_mean_size": 24.7, "mean_absolute_difference_in_changes_between_members_as_percent_of_their_mean_size": 37.5}, "RPBE-D3 against r²SCAN+rVV10": {"on_each_member's_sign": {"agree": 3, "disagree": 0}, "on_each_pair's_order": {"agree": 2, "disagree": 0, "too_close_to_tell": 1}, "mean_difference": 0.0767, "mean_absolute_difference_as_percent_of_the_mean_size": 29.9, "mean_absolute_difference_in_changes_between_members_as_percent_of_their_mean_size": 75.0}, "HSE06-D3 against r²SCAN+rVV10": {"on_each_member's_sign": {"agree": 3, "disagree": 0}, "on_each_pair's_order": {"agree": 2, "disagree": 0, "too_close_to_tell": 1}, "mean_difference": 0.04, "mean_absolute_difference_as_percent_of_the_mean_size": 18.2, "mean_absolute_difference_in_changes_between_members_as_percent_of_their_mean_size": 62.5}, "ωB97M-V against r²SCAN+rVV10": {"on_each_member's_sign": {"agree": 3, "disagree": 0}, "on_each_pair's_order": {"agree": 3, "disagree": 0}, "mean_difference": 0.00667, "mean_absolute_difference_as_percent_of_the_mean_size": 2.6, "mean_absolute_difference_in_changes_between_members_as_percent_of_their_mean_size": 12.5}}}]}